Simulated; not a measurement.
{"series": "Wet etching by HF₂⁻, with 6 further water molecules: Si–OSi(OH)₃, with OH or F on the centre", "what_changes": "the number of F groups on the centre", "about": "These values are gathered from the members' own records, and the series may have further members that aren't given here. A pair of members is compared in the methods that have both. The methods disagree on it if two put it in opposite orders, each by more than any stated margin, and it's otherwise too close to tell if one is within that margin. Signs are counted likewise. A percentage is null where the mean size is within the margin. Agreement between methods doesn't show that they're right.", "quantities": [{"quantity": "the free-energy barrier at 25 °C, in kJ/mol, as the largest rise from the separate reactants, their complex or an intermediate", "methods_and_checks": ["Each cluster is a free molecule, whose name gives the bond that breaks after a dash, or as atoms 1 and 2 of its SMILES, and one step's rate isn't a film's etch rate. The functionals' values are def2-TZVPD single points by PySCF 2.15.1, in SMD water unless another continuum is named, on B3LYP-D4's structures, which a learned potential proposed, and with B3LYP-D4's vibrations. Any CCSD(T) is Psi4 1.11's DLPNO, with MP2's correction to the basis limit and ωB97M-V's solvation. The separate reactants are the cluster alone, and the etchant with its waters, each at 1 mol/L but for water, which is pure. Every method's barrier is along the path whose top is the lowest found by ωB97M-V, though it may start from a minimum beside that path, and every method's highest free energy is on that same path, which needn't be the lowest by the other methods. These calculations missed their check against measurements. ωB97M-V's barriers are 13 kJ/mol (17%) off on average for molecules in water, and order 49 of 53 clearly different pairs rightly, but its differences are about as far off as the measured ones are large. Against films' etch rates it's 27 kJ/mol (30%) off for Si, Ge and their compounds, and 44 (54%) too low for metals' oxides. It orders only 24 of 35 clear pairs of films rightly, and wrongly makes nitride faster than silica in dilute HF, and Ge slower than Si in H₂O₂."], "members": [{"member": "Si(OH)₃–OSi(OH)₃", "note": "Associative.", "ωB97M-V": 45.0, "PBE0-D3(BJ)": 51.5, "r²SCAN-D4": 46.8, "LC-ωPBE-D3(BJ)": 48.4}, {"member": "Si(OH)₂F–OSi(OH)₃", "note": "Associative.", "ωB97M-V": 34.7, "PBE0-D3(BJ)": 50.4, "r²SCAN-D4": 43.1, "LC-ωPBE-D3(BJ)": 43.7, "ωB97M-V in C-PCM": 35.9}, {"member": "SiF₃–OSi(OH)₃", "note": "Associative.", "ωB97M-V": 28.5, "PBE0-D3(BJ)": 27.1, "r²SCAN-D4": 29.8, "LC-ωPBE-D3(BJ)": 32.8, "ωB97M-V in C-PCM": 27.3}]}, {"quantity": "the path's highest free energy above the separate reactants at 25 °C, in kJ/mol", "methods_and_checks": ["Each cluster is a free molecule, whose name gives the bond that breaks after a dash, or as atoms 1 and 2 of its SMILES, and one step's rate isn't a film's etch rate. The functionals' values are def2-TZVPD single points by PySCF 2.15.1, in SMD water unless another continuum is named, on B3LYP-D4's structures, which a learned potential proposed, and with B3LYP-D4's vibrations. Any CCSD(T) is Psi4 1.11's DLPNO, with MP2's correction to the basis limit and ωB97M-V's solvation. The separate reactants are the cluster alone, and the etchant with its waters, each at 1 mol/L but for water, which is pure. Every method's barrier is along the path whose top is the lowest found by ωB97M-V, though it may start from a minimum beside that path, and every method's highest free energy is on that same path, which needn't be the lowest by the other methods. These calculations missed their check against measurements. ωB97M-V's barriers are 13 kJ/mol (17%) off on average for molecules in water, and order 49 of 53 clearly different pairs rightly, but its differences are about as far off as the measured ones are large. Against films' etch rates it's 27 kJ/mol (30%) off for Si, Ge and their compounds, and 44 (54%) too low for metals' oxides. It orders only 24 of 35 clear pairs of films rightly, and wrongly makes nitride faster than silica in dilute HF, and Ge slower than Si in H₂O₂."], "members": [{"member": "Si(OH)₃–OSi(OH)₃", "ωB97M-V": 45.0, "PBE0-D3(BJ)": 41.0, "r²SCAN-D4": 33.5, "LC-ωPBE-D3(BJ)": 45.9, "ωB97M-V in C-PCM": 42.4}, {"member": "Si(OH)₂F–OSi(OH)₃", "ωB97M-V": 32.3, "PBE0-D3(BJ)": 29.9, "r²SCAN-D4": 20.5, "LC-ωPBE-D3(BJ)": 33.5, "ωB97M-V in C-PCM": 34.8}, {"member": "SiF₃–OSi(OH)₃", "ωB97M-V": 18.7, "PBE0-D3(BJ)": 20.2, "r²SCAN-D4": 18.1, "LC-ωPBE-D3(BJ)": 20.9, "ωB97M-V in C-PCM": 17.5}], "agreement": {"margin": 4.0, "all methods": {"on_each_member's_sign": {"agree": 3, "disagree": 0}, "on_each_pair's_order": {"agree": 2, "disagree": 0, "too_close_to_tell": 1}}, "PBE0-D3(BJ) against ωB97M-V": {"on_each_member's_sign": {"agree": 3, "disagree": 0}, "on_each_pair's_order": {"agree": 3, "disagree": 0}, "mean_difference": -1.63, "mean_absolute_difference_as_percent_of_the_mean_size": 8.2, "mean_absolute_difference_in_changes_between_members_as_percent_of_their_mean_size": 20.9}, "r²SCAN-D4 against ωB97M-V": {"on_each_member's_sign": {"agree": 3, "disagree": 0}, "on_each_pair's_order": {"agree": 2, "disagree": 0, "too_close_to_tell": 1}, "mean_difference": -7.97, "mean_absolute_difference_as_percent_of_the_mean_size": 24.9, "mean_absolute_difference_in_changes_between_members_as_percent_of_their_mean_size": 42.6}, "LC-ωPBE-D3(BJ) against ωB97M-V": {"on_each_member's_sign": {"agree": 3, "disagree": 0}, "on_each_pair's_order": {"agree": 3, "disagree": 0}, "mean_difference": 1.43, "mean_absolute_difference_as_percent_of_the_mean_size": 4.5, "mean_absolute_difference_in_changes_between_members_as_percent_of_their_mean_size": 4.9}, "ωB97M-V in C-PCM against ωB97M-V": {"on_each_member's_sign": {"agree": 3, "disagree": 0}, "on_each_pair's_order": {"agree": 3, "disagree": 0}, "mean_difference": -0.433, "mean_absolute_difference_as_percent_of_the_mean_size": 6.6, "mean_absolute_difference_in_changes_between_members_as_percent_of_their_mean_size": 19.4}}}]}